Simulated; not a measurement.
{"formula": "Sc6BiP4", "space_group": "Cmcm", "property": "plasma frequency and Fermi velocity", "method": {"name": "r²SCAN", "program": "The DFT code and BoltzTraP2 26.3.1", "known_error": "In our tests on 28 metals, its plasma frequencies missed the measured ones by 13% in the median and were mostly too high, most of all in the magnets Fe and FeSn, at 1.7 and 2.6 times the measured."}, "notes": ["BoltzTraP2 interpolated the bands from 1544 irreducible k-points. The sums over the Fermi surface are at 300 K, without spin–orbit coupling. The plasma frequency is Drude's, unscreened. All electrons are taken to have one mean free path λ, which isn't calculated. Correlations that make electrons heavier are left out."], "values": {"plasma_frequency_eV": 2.23, "rms_fermi_velocity_1e5_m_per_s": 3.33, "resistivity_times_mean_free_path_1e-16_ohm_m2": 35.2, "lowest_plasma_frequency_eV": 1.18, "highest_plasma_frequency_eV": 2.68, "resistivity_times_mean_free_path_along_best_axis_1e-16_ohm_m2": 24.2, "resistivity_times_mean_free_path_along_worst_axis_1e-16_ohm_m2": 108}, "structure": {"cell": {"a": 3.842, "b": 12.404, "c": 19.187}, "sites": [["Sc", "4a", 0, 0, 0], ["Sc", "4c", 0, 0.1547, 0.25], ["Sc", "8f", 0, 0.272, 0.58], ["Sc", "8f", 0, 0.4656, 0.1583], ["Bi", "4c", 0, 0.837, 0.25], ["P", "8f", 0, 0.0954, 0.1229], ["P", "8f", 0, 0.3634, 0.043]], "relaxed_in": "r²SCAN", "starting_structure": "a guess, made by putting other elements into another crystal's structure, and relaxing or resizing it with learned potentials"}, "ground_state": {"method": "r²SCAN", "program": "dft", "energy_above_hull_meV_per_atom": 0, "magnetic_order": "none"}, "notes_on_the_results": {"notes": ["The plasma frequency is 2.68 eV along a, 2.51 along b and 1.18 along c, with a root mean square of 2.23. On their own k-mesh, these sums have 0.35 states per eV and atom at the Fermi level.", "The resistivity times λ is 24.2 × 10⁻¹⁶ Ω m² along a, 28.8 along b and 108 along c, with a harmonic mean of 35.2."]}, "run_times": {"this_property": ["r²SCAN single point with band energies, 10 runs (22 atoms, 120 k-points): from 19 s (bands at 44 k-points) to 83 s (bands at 772 k-points) on 16 vCPUs (AMD EPYC), summing to 8.7 min.", "BoltzTraP2, band interpolation and Boltzmann transport, 5 runs (22 atoms): from 2 s (8 bands, 44 irreducible k-points) to 16 s (10 bands, 1,544 irreducible k-points) on 4 vCPUs (AMD EPYC), summing to 29 s.", "Together these used 2.4 vCPU-hours."]}}